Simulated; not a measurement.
{"material": "P6/mmm NbB₂(10-11) on I-42d AgGaTe₂(110)", "family": "metals on semiconductors and insulators", "design": {"substrate": "AgGaTe2", "film": "NbB2", "fit": 1}, "method": "One abrupt interface between two stoichiometric slabs in vacuum, at 0 K, with the film strained to the substrate. Indices are on the axes of each space group's standard setting. Each crystal was relaxed beforehand in r²SCAN+rVV10 in VASP. The learned potential PET-MAD ranked its faces and endings, and with D3 chose the arrangement, and but for magnetic metals and some other magnets set the film's thinning and inner displacements and each slab's far face, which DFT holds as they are. r²SCAN+rVV10 in our DFT code (PAW, 480 eV, dipole correction) relaxed up to 6 Å on each side of the interface, and the same atoms of each slab alone, for up to three pairs of endings. The values are those of the pair with the highest work of separation less the cost of its two cuts, which is the potential's less what the bare slabs gain in DFT. Band edges are those of the unstrained bulk crystals in HSE06, plus any spin–orbit shift from r²SCAN in VASP, lined up by the atoms' potentials in each slab's middle, and followed to the interface along any field there.", "check_against_measurements": {"summary": "The barriers were compared with published measurements on 249 pairs, whatever face was measured and with a pair's two barriers related by its measured gap, and were 0.45 eV off for electrons and 0.53 for holes (root mean square), with the largest misses on wide gaps. Their differences between two substrates under one metal beat predicting none, though for electrons only narrowly without the gaps of over 5 eV, but those between two metals on one substrate didn't: they were 0.44 eV off against 0.38, though 70% of those measured at 0.2 eV or more had the right sign. The works were compared with those of 62 pairs, mostly from liquid drops on ceramics or glass and then raised by 28% (the median by which the solid metals' calculated surface energies exceed their liquids' measured surface tensions), and were 0.76 J/m² too high on average, most of all on nitrides, SiC and diamond, and their differences were worse than predicting none (1.04 against 0.54 J/m²). The dipole is unchecked. Where two metals' barriers were calculated to differ by 0.65 eV or more, the measured difference was typically a third of that, so a ranking of metals is the calculation's, and may not hold in real contacts. The 25 electron barriers that were calculated at 0.6 eV or less, with 1.5 eV or more for holes, were 0.5 eV too low on average. About a fifth of the library was added after this comparison: most of its magnets, ordered alloys and semimetals, every crystal of over 24 atoms, and those with Pr, Nd or a noble gas. Eleven electron barriers with those metals, seven of them Cr's, were then 0.77 eV off, or 0.43 without Cr on BN, which was 2.2 eV too low. Three more were stopped unfinished.", "properties": {"electron barrier": {"bar": "missed, with an error in a change of substrate of 0.63 eV, against a bar of 0.40 and 1.31 for predicting no change", "least_change_taken_as_resolved": "0.65 eV"}, "hole barrier": {"bar": "missed, with an error in a change of substrate of 0.80 eV, against a bar of 0.40 and 1.71 for predicting no change", "least_change_taken_as_resolved": "0.8 eV"}}, "failed": {"a barrier's change between two metals on one substrate": "an error of 0.44 eV, against a bar of 0.40 and 0.38 for predicting no change", "work of separation": "an error in a change of 1.04 J/m², against a bar of 0.45 and 0.54 for predicting no change"}}, "known_limit": "Against measurements of liquid metals on crystals with a gap, this method's works of separation did worse than predicting no change. They are those of ideal, clean faces, and can be many times the measured ones, above all on diamond, SiC and nitrides. Our DFT code often warns that a k-mesh, which is shifted off Γ, lacks the crystal's symmetry. For 107 bulk crystals with that warning, the HSE06 gaps were within 0.1 eV of VASP's. Its effect on the slabs is untested.", "warnings": ["Nothing tests how far the two crystals would react in time, or whether this interface could be grown. Other faces, endings or oxygen contents can give very different values."], "caution": "Some of these results are doubtful; see the notes after them.", "substrate": {"formula": "AgGaTe2", "space_group": "I-42d", "lattice_lengths_A": [6.32, 6.32, 12.068], "face": "(110)", "cells_in_the_ending": 1, "outer_planes_before_relaxing": "AgGaTe₂, AgGaTe₂ at 2.3 Å", "on_the_relaxed_bare_face": "each element's outermost atom lies at a depth of 0.0 Å for Te, 1.2 Å for Ga and 1.2 Å for Ag", "hse06_gap_eV": 1.06, "r2scan_rvv10_gap_without_spin_orbit_coupling_eV": 0.77, "spin_orbit_coupling_included": true, "bare_ionisation_energy_eV": 5.2, "bare_electron_affinity_eV": 4.14}, "film": {"formula": "NbB2", "space_group": "P6/mmm", "lattice_lengths_A": [3.098, 3.098, 3.32], "face": "(10-11)", "cells_in_the_ending": 1, "outer_planes_before_relaxing": "B, Nb at 0.3 Å, B at 0.7 Å, B at 2.1 Å", "on_the_relaxed_bare_face": "each element's outermost atom lies at a depth of 0.0 Å for B and 0.4 Å for Nb", "note": "The lattice lengths are the unstrained crystal's, and the bare levels the strained film's.", "bare_work_function_eV": 4.44}, "fit": "8 cells of NbB₂(10-11) on 2 of AgGaTe₂(110), with [2-1-1-3] along [1-10], in 107.9 Å² and 224 atoms; the film is strained by +3.9% and −1.9% in the plane and −0.6% along its normal", "values": {"electron_barrier_eV": 0.22, "hole_barrier_eV": 0.84, "work_of_separation_J_per_m2": 1.01, "shortest_distance_across_A": 2.1, "interface_dipole_eV": 0.09}, "standard_errors": {"electron_barrier_eV": 0.2, "hole_barrier_eV": 0.2, "interface_dipole_eV": 0.2}, "definitions": {"electron_barrier_eV": "The substrate's conduction edge less the Fermi level.", "hole_barrier_eV": "The Fermi level less the substrate's valence edge.", "work_of_separation_J_per_m2": "The energy to part the interface into two relaxed slabs, with the film still strained.", "shortest_distance_across_A": "The shortest distance between an atom of the substrate and one of the film.", "interface_dipole_eV": "How far joining raises the film's levels against the substrate's, from where a common vacuum level puts them.", "standard_errors": "Rough allowances for tied endings, a field in a slab, charge in r²SCAN's bands or a semimetal's gap on the k-mesh. They aren't statistical, and leave out the method's own error."}, "search": ["the learned potential PET-MAD, with D3's dispersion, relaxed 32 placings, and has a work of separation of 1.21 J/m² for this one", "AgGaTe₂ ends, before relaxing and in one cell of its face, in AgGaTe₂, AgGaTe₂ at 2.3 Å", "NbB₂ ends, before relaxing and in one cell of its face, in B, Nb at 0.3 Å, B at 0.7 Å, B at 2.1 Å"], "other_endings": [], "bonding": "shortest distance across 2.10 Å (B–Ga, the film's atom first); contacts within 1.17 times their covalent radii and 0.7 Å of both atoms' shortest: B–Ga 1.9 per nm² at 2.10–2.16 Å, B–Ag 1.9 per nm² at 2.23–2.33 Å, B–Te 2.8 per nm² at 2.30–2.44 Å, Nb–Ag 2.8 per nm² at 2.89–3.00 Å, Nb–Te 7.4 per nm² at 2.92–3.13 Å", "structure": {"cell_A": [[5.319, 7.182, 0.0], [-9.698, 7.182, 0.0], [0.0, 0.0, 48.0]], "symbols": "Te Ag Ga Te Te Ag Ga Te Te Ag Ga Te Te Ag Ga Te Te Ag Ga Te Te Ag Ga Te Te Ag Ga Te Te Ag Ga Te Te Ag Ga Te Te Ag Ga Te Te Ag Ga Te Te Ag Ga Te Te Ag Ga Te Te Ag Ga Te Te Ag Ga Te Te Ag Ga Te Te Ag Ga Te Te Ag Ga Te Te Ag Ga Te Te Ag Ga Te B Nb B B Nb B B Nb B B Nb B B Nb B B Nb B B Nb B B Nb B B Nb B B Nb B B Nb B B Nb B B Nb B B Nb B B Nb B B Nb B B Nb B B Nb B B Nb B B Nb B B Nb B B Nb B B Nb B B Nb B B Nb B B Nb B B Nb B B Nb B B Nb B B Nb B B Nb B B Nb B B Nb B B Nb B B Nb B B Nb B B Nb B B Nb B B Nb B B Nb B B Nb B B Nb B B Nb B B Nb B B Nb B B Nb B B Nb B B Nb B", "substrate_atoms": 80, "positions_from_the_learned_potential_A": [[-1.16, 6.2, 7.15], [-6.53, 7.34, 8.37], [-1.44, 3.99, 8.3], [-5.92, 10.04, 7.76], [0.12, 2.63, 9.87], [-4.15, 14.11, 9.7], [2.58, 3.6, 9.96], [2.8, 6.22, 10.07], [-5.87, 9.81, 12.09], [-1.09, 3.59, 12.17], [-5.94, 7.18, 12.17], [-0.93, 6.35, 12.25], [2.82, 6.35, 14.33], [2.66, 3.59, 14.41], [-0.0, 0.0, 14.41], [0.07, 2.63, 14.49], [-1.02, 6.22, 16.56], [-5.94, 7.18, 16.64], [-1.09, 3.59, 16.64], [-5.78, 9.94, 16.72], [0.16, 2.76, 18.8], [-0.0, 0.0, 18.88], [2.66, 3.59, 18.88], [2.73, 6.22, 18.96], [-5.87, 9.81, 21.03], [-1.09, 3.59, 21.11], [-5.94, 7.18, 21.11], [-0.93, 6.35, 21.19], [2.81, 6.4, 23.31], [2.69, 3.65, 23.32], [-0.01, 0.06, 23.3], [0.12, 2.67, 23.4], [-1.25, 6.21, 25.66], [1.32, 7.2, 25.46], [-1.17, 3.55, 25.49], [-5.85, 9.94, 25.66], [-0.19, 2.41, 27.68], [-3.84, 13.88, 27.91], [-7.2, 10.12, 27.92], [2.12, 5.69, 27.93], [-3.35, 13.38, 7.15], [0.98, 7.34, 8.37], [-3.63, 11.17, 8.3], [-3.73, 2.85, 7.76], [-2.06, 9.81, 9.87], [-1.96, 6.93, 9.7], [0.39, 10.78, 9.96], [-4.71, 6.22, 10.07], [1.64, 9.81, 12.09], [-3.28, 10.77, 12.17], [1.56, 7.18, 12.17], [-8.44, 6.35, 12.25], [-4.68, 6.35, 14.33], [-4.85, 3.59, 14.41], [-2.19, 7.18, 14.41], [-2.12, 9.81, 14.49], [-3.21, 13.4, 16.56], [1.56, 7.18, 16.64], [-3.28, 10.77, 16.64], [-3.59, 2.76, 16.72], [-2.02, 9.94, 18.8], [-2.19, 7.18, 18.88], [-4.85, 3.59, 18.88], [-4.78, 6.22, 18.96], [1.64, 9.81, 21.03], [-3.28, 10.77, 21.11], [1.56, 7.18, 21.11], [-8.44, 6.35, 21.19], [-4.67, 6.28, 23.25], [0.41, 10.71, 23.33], [-2.19, 7.13, 23.36], [-2.17, 9.75, 23.49], [-3.14, 13.37, 25.37], [-5.88, 7.18, 25.55], [-3.33, 10.72, 25.65], [-3.69, 2.78, 25.72], [-1.59, 11.02, 27.89], [0.22, 8.23, 27.89], [-4.06, 4.34, 27.91], [-4.15, 7.21, 27.91], [-7.41, 9.17, 40.85], [-0.09, 2.39, 40.47], [1.93, 3.66, 40.45], [2.85, 4.24, 38.85], [-7.5, 9.11, 38.48], [-5.49, 10.38, 38.16], [0.73, 2.9, 36.77], [2.73, 4.17, 36.42], [-7.62, 9.03, 36.08], [-6.69, 9.62, 34.7], [0.59, 2.81, 34.36], [2.59, 4.07, 34.01], [-8.83, 8.26, 32.63], [-6.82, 9.54, 32.28], [0.46, 2.74, 31.95], [1.38, 3.32, 30.51], [0.73, 1.02, 30.34], [-6.96, 9.45, 29.89], [0.53, 4.68, 40.85], [-1.85, 5.08, 40.47], [0.17, 6.35, 40.45], [1.09, 6.94, 38.85], [0.44, 4.62, 38.48], [2.45, 5.9, 38.16], [-1.03, 5.6, 36.77], [0.97, 6.86, 36.42], [0.32, 4.54, 36.08], [1.24, 5.13, 34.7], [-1.17, 5.5, 34.35], [0.83, 6.77, 34.01], [-0.9, 3.78, 32.63], [1.12, 5.05, 32.3], [-1.28, 5.41, 31.92], [-0.4, 5.99, 30.39], [-0.98, 3.64, 30.27], [0.94, 4.95, 29.87], [-4.75, 12.76, 40.85], [2.57, 5.98, 40.47], [4.59, 7.25, 40.45], [0.19, 0.65, 38.85], [-4.84, 12.7, 38.48], [-8.15, 6.79, 38.16], [3.39, 6.49, 36.77], [0.07, 0.58, 36.42], [-4.96, 12.62, 36.08], [-4.03, 13.21, 34.7], [3.25, 6.4, 34.36], [-0.07, 0.48, 34.01], [-6.17, 11.85, 32.64], [-4.16, 13.12, 32.3], [3.13, 6.32, 31.96], [4.05, 6.92, 30.48], [3.41, 4.61, 30.32], [-4.31, 13.04, 29.91], [-1.23, 7.37, 40.85], [-3.61, 7.77, 40.47], [-1.59, 9.05, 40.45], [-0.67, 9.63, 38.85], [-1.32, 7.32, 38.48], [0.69, 8.59, 38.16], [-2.79, 8.29, 36.77], [-0.79, 9.56, 36.42], [-1.44, 7.23, 36.08], [-0.52, 7.82, 34.7], [-2.93, 8.19, 34.35], [-0.93, 9.46, 34.0], [-2.65, 6.46, 32.63], [-0.64, 7.73, 32.29], [-3.05, 8.11, 31.92], [-2.14, 8.68, 30.43], [-2.76, 6.38, 30.31], [-0.79, 7.64, 29.88], [3.19, 8.27, 40.85], [0.81, 8.67, 40.47], [-2.49, 2.76, 40.45], [-1.57, 3.35, 38.85], [3.1, 8.22, 38.48], [-0.21, 2.3, 38.16], [1.63, 9.19, 36.77], [-1.69, 3.27, 36.42], [2.98, 8.13, 36.08], [-1.41, 1.54, 34.7], [1.49, 9.1, 34.36], [-1.83, 3.18, 34.01], [1.76, 7.37, 32.64], [-1.55, 1.46, 32.33], [1.37, 9.02, 31.94], [-3.03, 2.4, 30.4], [1.67, 7.29, 30.32], [-1.7, 1.35, 29.97], [-2.99, 10.06, 40.85], [-5.37, 10.47, 40.47], [-3.35, 11.74, 40.45], [-2.43, 12.32, 38.85], [-3.08, 10.01, 38.48], [-1.07, 11.28, 38.16], [-4.55, 10.98, 36.77], [-2.55, 12.25, 36.42], [-3.2, 9.93, 36.08], [-2.27, 10.52, 34.7], [-4.69, 10.89, 34.36], [-2.69, 12.15, 34.01], [-4.41, 9.16, 32.63], [-2.4, 10.43, 32.28], [-4.8, 10.8, 31.93], [-3.93, 11.38, 30.39], [-4.52, 9.06, 30.32], [-2.59, 10.3, 29.85], [-3.89, 3.78, 40.85], [-0.95, 11.36, 40.47], [-4.25, 5.45, 40.45], [-3.33, 6.04, 38.85], [-3.98, 3.73, 38.48], [-1.97, 5.0, 38.16], [-5.45, 4.7, 36.77], [-3.45, 5.96, 36.42], [-4.1, 3.64, 36.08], [-3.17, 4.23, 34.7], [-5.59, 4.6, 34.36], [-3.59, 5.87, 34.0], [0.0, 10.06, 32.62], [-3.3, 4.14, 32.28], [-5.72, 4.52, 31.93], [-4.81, 5.1, 30.5], [-0.11, 9.96, 30.3], [-3.43, 4.06, 29.88], [-5.65, 6.47, 40.85], [-8.03, 6.87, 40.47], [-6.01, 8.15, 40.45], [-5.09, 8.73, 38.85], [-5.74, 6.42, 38.48], [-3.73, 7.69, 38.16], [-7.21, 7.39, 36.77], [-5.2, 8.66, 36.42], [-5.86, 6.33, 36.08], [-4.93, 6.93, 34.7], [-7.35, 7.3, 34.36], [-5.35, 8.56, 34.01], [-7.08, 5.57, 32.62], [-5.07, 6.84, 32.28], [-7.47, 7.22, 31.93], [-6.58, 7.79, 30.4], [-7.22, 5.49, 30.29], [-5.27, 6.71, 29.84]], "relaxed_positions_A": [[-1.16, 6.2, 7.15], [-6.53, 7.34, 8.37], [-1.44, 3.99, 8.3], [-5.92, 10.04, 7.76], [0.12, 2.63, 9.87], [-4.15, 14.11, 9.7], [2.58, 3.6, 9.96], [2.8, 6.22, 10.07], [-5.87, 9.81, 12.09], [-1.09, 3.59, 12.17], [-5.94, 7.18, 12.17], [-0.93, 6.35, 12.25], [2.82, 6.35, 14.33], [2.66, 3.59, 14.41], [0.0, 0.0, 14.41], [0.07, 2.63, 14.49], [-1.02, 6.22, 16.56], [-5.94, 7.18, 16.64], [-1.09, 3.59, 16.64], [-5.78, 9.94, 16.72], [0.16, 2.76, 18.8], [0.0, 0.0, 18.88], [2.66, 3.59, 18.88], [2.73, 6.22, 18.96], [-5.87, 9.81, 21.03], [-1.09, 3.59, 21.11], [-5.94, 7.18, 21.11], [-0.93, 6.35, 21.19], [2.82, 6.37, 23.28], [2.65, 3.64, 23.3], [0.0, 0.04, 23.32], [0.09, 2.64, 23.37], [-1.3, 6.12, 25.67], [1.26, 7.11, 25.42], [-1.21, 3.46, 25.46], [-5.88, 9.96, 25.64], [-0.16, 2.45, 27.68], [-3.75, 13.84, 27.91], [-7.15, 10.16, 27.91], [2.18, 5.74, 27.91], [-3.35, 13.38, 7.15], [0.98, 7.34, 8.37], [-3.63, 11.17, 8.3], [-3.73, 2.85, 7.76], [-2.06, 9.81, 9.87], [-1.96, 6.93, 9.7], [0.39, 10.78, 9.96], [-4.71, 6.22, 10.07], [1.64, 9.81, 12.09], [-3.28, 10.77, 12.17], [1.56, 7.18, 12.17], [-8.44, 6.35, 12.25], [-4.68, 6.35, 14.33], [-4.85, 3.59, 14.41], [-2.19, 7.18, 14.41], [-2.12, 9.81, 14.49], [-3.21, 13.4, 16.56], [1.56, 7.18, 16.64], [-3.28, 10.77, 16.64], [-3.59, 2.76, 16.72], [-2.02, 9.94, 18.8], [-2.19, 7.18, 18.88], [-4.85, 3.59, 18.88], [-4.78, 6.22, 18.96], [1.64, 9.81, 21.03], [-3.28, 10.77, 21.11], [1.56, 7.18, 21.11], [-8.44, 6.35, 21.19], [-4.68, 6.27, 23.25], [0.38, 10.69, 23.34], [-2.18, 7.11, 23.39], [-2.2, 9.73, 23.47], [-3.13, 13.32, 25.35], [-5.88, 7.2, 25.57], [-3.31, 10.65, 25.71], [-3.7, 2.66, 25.67], [-1.55, 11.0, 27.87], [0.25, 8.31, 27.9], [-3.99, 4.45, 27.81], [-4.14, 7.37, 27.94], [-7.45, 9.15, 40.89], [-0.13, 2.37, 40.51], [1.89, 3.64, 40.49], [2.8, 4.23, 38.88], [-7.54, 9.1, 38.51], [-5.53, 10.37, 38.19], [0.69, 2.89, 36.81], [2.69, 4.15, 36.46], [-7.66, 9.01, 36.11], [-6.73, 9.61, 34.73], [0.57, 2.8, 34.39], [2.57, 4.07, 34.03], [-8.83, 8.28, 32.65], [-6.81, 9.56, 32.3], [0.46, 2.75, 31.95], [1.4, 3.35, 30.51], [0.73, 1.04, 30.34], [-6.95, 9.47, 29.89], [0.49, 4.66, 40.89], [-1.89, 5.06, 40.51], [0.13, 6.34, 40.49], [1.05, 6.92, 38.88], [0.4, 4.61, 38.51], [2.41, 5.88, 38.19], [-1.07, 5.58, 36.81], [0.93, 6.85, 36.46], [0.28, 4.52, 36.11], [1.2, 5.12, 34.73], [-1.19, 5.5, 34.39], [0.81, 6.77, 34.04], [-0.9, 3.79, 32.65], [1.11, 5.06, 32.34], [-1.28, 5.42, 31.91], [-0.39, 6.02, 30.36], [-0.96, 3.67, 30.27], [0.97, 4.98, 29.89], [-4.79, 12.74, 40.89], [2.53, 5.96, 40.51], [4.55, 7.24, 40.49], [0.15, 0.64, 38.88], [-4.88, 12.69, 38.51], [-8.19, 6.78, 38.19], [3.35, 6.48, 36.81], [0.03, 0.56, 36.46], [-5.0, 12.6, 36.11], [-4.08, 13.2, 34.73], [3.23, 6.39, 34.39], [-0.09, 0.48, 34.03], [-6.17, 11.87, 32.66], [-4.16, 13.14, 32.32], [3.13, 6.33, 31.96], [4.07, 6.94, 30.46], [3.43, 4.65, 30.34], [-4.29, 13.07, 29.93], [-1.27, 7.36, 40.89], [-3.65, 7.76, 40.51], [-1.63, 9.03, 40.49], [-0.71, 9.62, 38.88], [-1.36, 7.3, 38.51], [0.65, 8.57, 38.19], [-2.83, 8.27, 36.81], [-0.83, 9.54, 36.46], [-1.48, 7.22, 36.11], [-0.56, 7.81, 34.73], [-2.95, 8.18, 34.38], [-0.95, 9.46, 34.02], [-2.65, 6.48, 32.64], [-0.63, 7.75, 32.32], [-3.05, 8.12, 31.93], [-2.11, 8.71, 30.44], [-2.74, 6.43, 30.32], [-0.76, 7.67, 29.9], [3.15, 8.25, 40.89], [0.77, 8.65, 40.51], [-2.53, 2.75, 40.49], [-1.61, 3.33, 38.88], [3.06, 8.2, 38.51], [-0.25, 2.29, 38.19], [1.59, 9.17, 36.81], [-1.73, 3.26, 36.46], [2.94, 8.11, 36.11], [-1.46, 1.53, 34.73], [1.47, 9.09, 34.39], [-1.85, 3.18, 34.04], [1.76, 7.38, 32.65], [-1.54, 1.47, 32.36], [1.37, 9.04, 31.93], [-3.02, 2.43, 30.38], [1.69, 7.3, 30.33], [-1.67, 1.38, 30.0], [-3.03, 10.05, 40.89], [-5.41, 10.45, 40.51], [-3.39, 11.72, 40.49], [-2.47, 12.31, 38.88], [-3.12, 10.0, 38.51], [-1.11, 11.27, 38.19], [-4.59, 10.97, 36.81], [-2.59, 12.23, 36.46], [-3.24, 9.91, 36.11], [-2.32, 10.5, 34.73], [-4.71, 10.88, 34.4], [-2.71, 12.15, 34.03], [-4.42, 9.17, 32.64], [-2.4, 10.45, 32.32], [-4.8, 10.82, 31.93], [-3.91, 11.4, 30.38], [-4.5, 9.09, 30.33], [-2.57, 10.34, 29.86], [-3.93, 3.76, 40.89], [-0.99, 11.35, 40.51], [-4.29, 5.44, 40.49], [-3.37, 6.02, 38.88], [-4.02, 3.71, 38.51], [-2.01, 4.98, 38.19], [-5.49, 4.68, 36.81], [-3.49, 5.95, 36.46], [-4.14, 3.63, 36.11], [-3.22, 4.22, 34.73], [-5.61, 4.6, 34.39], [-3.61, 5.87, 34.02], [0.01, 10.07, 32.65], [-3.3, 4.17, 32.3], [-5.72, 4.54, 31.94], [-4.78, 5.14, 30.5], [-0.09, 10.0, 30.33], [-3.43, 4.09, 29.86], [-5.69, 6.46, 40.89], [-8.07, 6.86, 40.51], [-6.05, 8.13, 40.49], [-5.13, 8.72, 38.88], [-5.78, 6.4, 38.51], [-3.77, 7.68, 38.19], [-7.25, 7.38, 36.81], [-5.25, 8.64, 36.46], [-5.9, 6.32, 36.11], [-4.97, 6.91, 34.73], [-7.36, 7.3, 34.38], [-5.37, 8.56, 34.03], [-7.08, 5.58, 32.65], [-5.07, 6.84, 32.31], [-7.47, 7.24, 31.92], [-6.56, 7.81, 30.41], [-7.19, 5.51, 30.32], [-5.24, 6.75, 29.87]], "largest_force_eV_per_A": 0.049}, "notes_on_the_results": {"warnings": ["The Fermi level has reached r²SCAN's own conduction band, whose carriers hold it back, so the barriers are less sure. The edges are read just behind the relaxed atoms.", "The joined cell has rearranged, moving an atom of Ag in AgGaTe₂ by 2.7 Å, and another search could end elsewhere."]}, "run_times": ["structure search with the learned potential PET-MAD and D3 (224 atoms): 439 s on 16 vCPUs (AMD EPYC).", "r²SCAN+rVV10 potentials and edges of a bulk crystal in our DFT code (8 atoms): 8 s on 16 vCPUs (AMD EPYC).", "HSE06 band edges of a bulk crystal in our DFT code (8 atoms): 13 s on 16 vCPUs (AMD EPYC).", "r²SCAN+rVV10 relaxation of a slab in our DFT code, 3 runs (80 to 224 atoms): 103 to 749 s each on 16 vCPUs (AMD EPYC, Intel Xeon).", "r²SCAN+rVV10 single point of a slab in our DFT code (224 atoms): 332 s on 60 vCPUs (AMD EPYC).", "r²SCAN+rVV10 single point of a slab in our DFT code, 2 runs (80 to 144 atoms): 73 to 447 s each on 16 vCPUs (AMD EPYC, Intel Xeon)."]}